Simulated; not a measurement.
{"material": "I4₁/amd YSi₂(101) on I-42d AgInTe₂(110)", "family": "metals on semiconductors and insulators", "design": {"substrate": "AgInTe2", "film": "YSi2", "fit": 1}, "method": "One abrupt interface between two stoichiometric slabs in vacuum, at 0 K, with the film strained to the substrate. Indices are on the axes of each space group's standard setting. Each crystal was relaxed beforehand in r²SCAN+rVV10 in VASP. The learned potential PET-MAD ranked its faces and endings, and with D3 chose the arrangement, and but for magnetic metals and some other magnets set the film's thinning and inner displacements and each slab's far face, which DFT holds as they are. r²SCAN+rVV10 in our DFT code (PAW, 480 eV, dipole correction) relaxed up to 6 Å on each side of the interface, and the same atoms of each slab alone, for up to three pairs of endings. The values are those of the pair with the highest work of separation less the cost of its two cuts, which is the potential's less what the bare slabs gain in DFT. Band edges are those of the unstrained bulk crystals in HSE06, plus any spin–orbit shift from r²SCAN in VASP, lined up by the atoms' potentials in each slab's middle, and followed to the interface along any field there.", "check_against_measurements": {"summary": "The barriers were compared with published measurements on 249 pairs, whatever face was measured and with a pair's two barriers related by its measured gap, and were 0.45 eV off for electrons and 0.53 for holes (root mean square), with the largest misses on wide gaps. Their differences between two substrates under one metal beat predicting none, though for electrons only narrowly without the gaps of over 5 eV, but those between two metals on one substrate didn't: they were 0.44 eV off against 0.38, though 70% of those measured at 0.2 eV or more had the right sign. The works were compared with those of 62 pairs, mostly from liquid drops on ceramics or glass and then raised by 28% (the median by which the solid metals' calculated surface energies exceed their liquids' measured surface tensions), and were 0.76 J/m² too high on average, most of all on nitrides, SiC and diamond, and their differences were worse than predicting none (1.04 against 0.54 J/m²). The dipole is unchecked. Where two metals' barriers were calculated to differ by 0.65 eV or more, the measured difference was typically a third of that, so a ranking of metals is the calculation's, and may not hold in real contacts. The 25 electron barriers that were calculated at 0.6 eV or less, with 1.5 eV or more for holes, were 0.5 eV too low on average. About a fifth of the library was added after this comparison: most of its magnets, ordered alloys and semimetals, every crystal of over 24 atoms, and those with Pr, Nd or a noble gas. Eleven electron barriers with those metals, seven of them Cr's, were then 0.77 eV off, or 0.43 without Cr on BN, which was 2.2 eV too low. Three more were stopped unfinished.", "properties": {"electron barrier": {"bar": "missed, with an error in a change of substrate of 0.63 eV, against a bar of 0.40 and 1.31 for predicting no change", "least_change_taken_as_resolved": "0.65 eV"}, "hole barrier": {"bar": "missed, with an error in a change of substrate of 0.80 eV, against a bar of 0.40 and 1.71 for predicting no change", "least_change_taken_as_resolved": "0.8 eV"}}, "failed": {"a barrier's change between two metals on one substrate": "an error of 0.44 eV, against a bar of 0.40 and 0.38 for predicting no change", "work of separation": "an error in a change of 1.04 J/m², against a bar of 0.45 and 0.54 for predicting no change"}}, "known_limit": "Against measurements of liquid metals on crystals with a gap, this method's works of separation did worse than predicting no change. They are those of ideal, clean faces, and can be many times the measured ones, above all on diamond, SiC and nitrides. Our DFT code often warns that a k-mesh, which is shifted off Γ, lacks the crystal's symmetry. For 107 bulk crystals with that warning, the HSE06 gaps were within 0.1 eV of VASP's. Its effect on the slabs is untested.", "warnings": ["Nothing tests how far the two crystals would react in time, or whether this interface could be grown. Other faces, endings or oxygen contents can give very different values."], "caution": "Some of these results are doubtful; see the notes after them.", "substrate": {"formula": "AgInTe2", "space_group": "I-42d", "lattice_lengths_A": [6.496, 6.496, 12.691], "face": "(110)", "cells_in_the_ending": 1, "outer_planes_before_relaxing": "AgInTe₂, AgInTe₂ at 2.3 Å", "on_the_relaxed_bare_face": "each element's outermost atom lies at a depth of 0.0 Å for Te, 1.2 Å for In and 1.2 Å for Ag", "hse06_gap_eV": 0.8, "r2scan_rvv10_gap_without_spin_orbit_coupling_eV": 0.55, "spin_orbit_coupling_included": true, "bare_ionisation_energy_eV": 5.24, "bare_electron_affinity_eV": 4.45}, "film": {"formula": "YSi2", "space_group": "I4_1/amd", "lattice_lengths_A": [3.953, 3.953, 14.593], "face": "(101)", "cells_in_the_ending": 1, "outer_planes_before_relaxing": "Si, Y at 0.6 Å, Y at 1.6 Å, Si at 2.2 Å", "on_the_relaxed_bare_face": "each element's outermost atom lies at a depth of 0.0 Å for Si and 0.6 Å for Y", "note": "The lattice lengths are the unstrained crystal's, and the bare levels the strained film's.", "bare_work_function_eV": 3.6}, "fit": "2 cells of YSi₂(101) on 1 of AgInTe₂(110), with [010] along [1-11], in 58.3 Å² and 88 atoms; the film is strained by +2.1% and −4.4% in the plane and +1.8% along its normal", "values": {"electron_barrier_eV": -0.17, "hole_barrier_eV": 0.97, "work_of_separation_J_per_m2": 1.37, "shortest_distance_across_A": 2.49, "interface_dipole_eV": -0.67}, "standard_errors": {"electron_barrier_eV": 0.2, "hole_barrier_eV": 0.2, "interface_dipole_eV": 0.2}, "definitions": {"electron_barrier_eV": "The substrate's conduction edge less the Fermi level.", "hole_barrier_eV": "The Fermi level less the substrate's valence edge.", "work_of_separation_J_per_m2": "The energy to part the interface into two relaxed slabs, with the film still strained.", "shortest_distance_across_A": "The shortest distance between an atom of the substrate and one of the film.", "interface_dipole_eV": "How far joining raises the film's levels against the substrate's, from where a common vacuum level puts them.", "standard_errors": "Rough allowances for tied endings, a field in a slab, charge in r²SCAN's bands or a semimetal's gap on the k-mesh. They aren't statistical, and leave out the method's own error."}, "search": ["the learned potential PET-MAD, with D3's dispersion, relaxed 96 placings of 3 pairs of endings, and has a work of separation of 1.44 J/m² for this one", "AgInTe₂ ends, before relaxing and in one cell of its face, in AgInTe₂, AgInTe₂ at 2.3 Å", "YSi₂ ends, before relaxing and in one cell of its face, in Si, Y at 0.6 Å, Y at 1.6 Å, Si at 2.2 Å"], "other_endings": ["in the same DFT with YSi₂ ending in Y, Si at 0.6 Å, Si at 1.3 Å, Si at 1.6 Å, which ranks 0.49 J/m² behind: electron barrier 0.46 eV, hole barrier 0.34 eV, dipole −2.01 eV and work of separation 0.98 J/m², with a bare work function of 2.89 eV for YSi₂ and Si–Ag nearest across (its joined cell's furthest atom, of In, moved 0.58 Å)", "in the same DFT with YSi₂ ending in Si, Si at 0.3 Å, Si at 1.0 Å, Y at 1.6 Å, which ranks 0.76 J/m² behind: electron barrier −0.16 eV, hole barrier 0.95 eV, dipole +0.48 eV and work of separation 0.64 J/m², with a bare work function of 4.77 eV for YSi₂ and Si–Ag nearest across (its joined cell's furthest atom, of Ag, moved 1.10 Å; less sure, for charge in r²SCAN's own bands and a negative barrier)"], "bonding": "shortest distance across 2.49 Å (Si–Ag, the film's atom first); contacts within 1.17 times their covalent radii and 0.7 Å of both atoms' shortest: Si–Ag 3.4 per nm² at 2.49–2.60 Å, Si–Te 1.7 per nm² at 2.62 Å, Y–In 3.4 per nm² at 2.97–3.56 Å, Y–Te 6.9 per nm² at 3.07–3.29 Å, Y–Ag 1.7 per nm² at 3.17 Å", "structure": {"cell_A": [[7.834, 0.0, 0.0], [-2.446, 7.442, 0.0], [0.0, 0.0, 50.4]], "symbols": "Te Ag In Te Te Ag In Te Te Ag In Te Te Ag In Te Te Ag In Te Te Ag In Te Te Ag In Te Te Ag In Te Te Ag In Te Te Ag In Te Si Si Si Y Y Si Si Si Si Y Y Si Si Si Si Y Y Si Si Si Si Y Y Si Si Si Si Y Y Si Si Si Si Y Y Si Si Si Si Y Y Si Si Si Si Y Y Si", "substrate_atoms": 40, "positions_from_the_learned_potential_A": [[3.86, 2.85, 7.01], [3.36, 0.16, 7.76], [6.21, 4.16, 7.71], [-1.25, 6.55, 6.51], [2.86, 6.51, 9.35], [-2.17, 7.15, 9.03], [2.59, 3.72, 9.34], [0.02, 2.61, 9.34], [-1.17, 6.5, 11.57], [-1.22, 3.72, 11.59], [3.92, 0.0, 11.59], [3.99, 2.81, 11.61], [0.07, 2.81, 13.86], [2.69, 3.72, 13.88], [0.0, 0.0, 13.88], [2.74, 6.5, 13.9], [3.97, 2.77, 16.16], [3.92, 0.0, 16.18], [-1.22, 3.72, 16.18], [-1.15, 6.53, 16.2], [2.77, 6.53, 18.46], [0.0, 0.0, 18.48], [2.69, 3.72, 18.48], [0.05, 2.77, 18.5], [-1.17, 6.5, 20.76], [-1.22, 3.72, 20.77], [3.92, 0.0, 20.77], [3.99, 2.81, 20.79], [0.07, 2.81, 23.05], [2.69, 3.72, 23.07], [0.0, 0.0, 23.07], [2.74, 6.5, 23.09], [3.93, 2.47, 25.23], [1.46, 7.11, 25.49], [6.45, 3.69, 25.28], [-1.26, 6.56, 25.46], [2.98, 5.46, 27.29], [7.63, 0.14, 27.75], [3.54, 2.19, 28.02], [-0.53, 3.12, 27.97], [1.22, 6.39, 43.89], [5.6, 0.15, 43.52], [1.54, 2.44, 42.97], [3.36, 4.65, 42.3], [3.6, 0.66, 41.25], [1.51, 2.88, 40.68], [1.32, 5.14, 40.02], [3.25, 6.37, 39.68], [1.61, 1.2, 39.03], [3.41, 3.49, 38.4], [1.22, 6.95, 37.43], [1.54, 1.83, 36.79], [1.38, 4.1, 36.15], [3.31, 5.33, 35.79], [5.6, 0.15, 35.16], [3.47, 2.49, 34.52], [1.27, 5.91, 33.56], [5.55, 0.76, 32.9], [1.42, 3.07, 32.26], [3.36, 4.28, 31.88], [3.2, 6.53, 31.23], [3.52, 1.29, 30.85], [1.25, 4.88, 29.74], [2.95, 7.37, 29.04], [5.13, 6.39, 43.89], [1.69, 0.15, 43.52], [5.46, 2.44, 42.97], [-0.56, 4.65, 42.3], [7.51, 0.66, 41.25], [5.43, 2.88, 40.68], [5.24, 5.14, 40.02], [-0.67, 6.37, 39.68], [5.53, 1.2, 39.03], [-0.51, 3.49, 38.4], [5.13, 6.95, 37.43], [5.45, 1.83, 36.79], [5.3, 4.1, 36.15], [-0.61, 5.33, 35.79], [1.68, 0.15, 35.16], [-0.46, 2.5, 34.52], [5.16, 5.9, 33.58], [1.55, 0.8, 32.94], [5.34, 3.03, 32.25], [-0.58, 4.27, 31.95], [-0.79, 6.52, 31.34], [-0.36, 1.35, 30.65], [5.24, 4.9, 29.64], [-0.61, 7.12, 29.13]], "relaxed_positions_A": [[3.86, 2.85, 7.01], [3.36, 0.16, 7.76], [6.21, 4.16, 7.71], [-1.25, 6.55, 6.51], [2.86, 6.51, 9.35], [-2.17, 7.15, 9.03], [2.59, 3.72, 9.34], [0.02, 2.61, 9.34], [-1.17, 6.5, 11.57], [-1.22, 3.72, 11.59], [3.92, 0.0, 11.59], [3.99, 2.81, 11.61], [0.07, 2.81, 13.86], [2.69, 3.72, 13.88], [0.0, 0.0, 13.88], [2.74, 6.5, 13.9], [3.97, 2.77, 16.16], [3.92, 0.0, 16.18], [-1.22, 3.72, 16.18], [-1.15, 6.53, 16.2], [2.77, 6.53, 18.46], [0.0, 0.0, 18.48], [2.69, 3.72, 18.48], [0.05, 2.77, 18.5], [-1.17, 6.5, 20.76], [-1.22, 3.72, 20.77], [3.92, 0.0, 20.77], [3.99, 2.81, 20.79], [0.07, 2.81, 23.05], [2.69, 3.72, 23.07], [0.0, 0.0, 23.07], [2.74, 6.5, 23.09], [3.89, 2.47, 25.28], [1.44, 7.12, 25.46], [6.43, 3.67, 25.32], [-1.28, 6.53, 25.44], [2.99, 5.6, 27.29], [7.62, 0.15, 27.76], [3.44, 2.32, 28.09], [-0.48, 3.15, 27.96], [1.26, 6.35, 43.88], [5.64, 0.11, 43.51], [1.58, 2.4, 42.96], [3.4, 4.61, 42.29], [3.64, 0.62, 41.24], [1.55, 2.84, 40.66], [1.36, 5.1, 40.01], [3.29, 6.33, 39.67], [1.65, 1.16, 39.02], [3.45, 3.46, 38.38], [1.25, 6.91, 37.42], [1.58, 1.79, 36.77], [1.42, 4.06, 36.14], [3.35, 5.29, 35.78], [5.64, 0.11, 35.15], [3.47, 2.5, 34.49], [1.32, 5.91, 33.56], [5.59, 0.8, 32.91], [1.43, 3.08, 32.25], [3.36, 4.29, 31.83], [3.22, 6.56, 31.26], [3.54, 1.29, 30.88], [1.27, 4.98, 29.75], [2.95, 7.49, 29.1], [5.17, 6.35, 43.88], [1.72, 0.11, 43.51], [5.5, 2.4, 42.96], [-0.52, 4.61, 42.29], [7.55, 0.62, 41.24], [5.47, 2.84, 40.66], [5.28, 5.1, 40.01], [-0.63, 6.33, 39.67], [5.57, 1.16, 39.02], [-0.47, 3.46, 38.38], [5.17, 6.91, 37.42], [5.49, 1.79, 36.77], [5.34, 4.06, 36.14], [-0.57, 5.29, 35.78], [1.72, 0.11, 35.15], [-0.45, 2.51, 34.52], [5.21, 5.9, 33.57], [1.58, 0.82, 32.95], [5.33, 3.08, 32.27], [-0.58, 4.28, 31.87], [-0.78, 6.56, 31.33], [-0.34, 1.33, 30.7], [5.26, 4.93, 29.7], [-0.61, 7.18, 29.11]], "largest_force_eV_per_A": 0.019}, "notes_on_the_results": {"warnings": ["The Fermi level has reached r²SCAN's own conduction band, whose carriers hold it back, so the barriers are less sure. The edges are read just behind the relaxed atoms.", "A negative barrier's size isn't reliable, since the edges were corrected after the charge had settled, and the k-mesh misses the band's extremum. It means that there is little or no barrier, and that the other is about the gap.", "The joined cell has rearranged, moving an atom of In in AgInTe₂ by 1.6 Å, and another search could end elsewhere."]}, "run_times": ["structure search with the learned potential PET-MAD and D3 (88 atoms): 216 s on 16 vCPUs (AMD EPYC).", "r²SCAN+rVV10 potentials and edges of a bulk crystal in our DFT code (8 atoms): 6 s on 16 vCPUs (AMD EPYC).", "HSE06 band edges of a bulk crystal in our DFT code (8 atoms): 16 s on 16 vCPUs (AMD EPYC).", "r²SCAN+rVV10 relaxation of a slab in our DFT code, 7 runs (40 to 88 atoms): 34 to 158 s each on 16 vCPUs (AMD EPYC, Intel Xeon).", "r²SCAN+rVV10 single point of a slab in our DFT code, 7 runs (40 to 88 atoms): 17 to 172 s each on 16 vCPUs (AMD EPYC)."]}